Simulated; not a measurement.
{"material": "amorphous As₁₄Sb₁₀Si₉S₆₇", "family": "chalcogenide glasses", "design": {"Ge": 0, "As": 14, "Sb": 10, "Si": 9, "Ga": 0, "chalcogens": {"S": 100}}, "nominal_atomic_percent": {"As": 14, "Sb": 10, "Si": 9, "S": 67.0}, "method": "One small cell of this glass. Two learned potentials were used, both NEPs fitted to r²SCAN-D3. The second is the first, fitted further with 1,739 structures of Sb with S, Se or Te. The second quenched this cell from the melt, at the density of its own larger glasses. The first's quench, which is also among the runs, only gave the glass's own record its density. r²SCAN-D3 in the DFT code relaxed the atoms without spin, with the volume held, and HSE06 was run on the result. A gap lies between a cell's highest filled and lowest empty levels at Γ. The gap without tail states leaves about four orbitals per hundred atoms out of each band. The formation energy is from the elements' crystals, with no correction. The quench is many orders of magnitude faster than any real melt's, and the glass has no hydrogen or pores, so a deposited film may be denser or lighter. This composition may crystallise or unmix when it is really melted. The potentials' structures are approximate, which can leave the gaps a little too narrow, and the second's haven't been compared with measurements. No glass with Sb and without Ge was compared with measurements.", "check_against_measurements": "None of these values has been checked against measurements.", "atoms_in_the_cell": {"As": 12, "S": 54, "Sb": 8, "Si": 7}, "shows_crystalline_order": false, "formation_energy_ev_per_atom": -0.242, "r2scan_gap_ev": null, "r2scan_gap_without_tail_states_ev": 2.187, "hse06_gap_ev": null, "hse06_gap_without_tail_states_ev": 2.784, "relaxation": {"converged": true, "largest_force_left_ev_per_angstrom": 0.036}, "structure_from_the_learned_potential": {"cubic_cell_side_angstrom": 13.086, "positions_angstrom": {"As": [[2.926, 10.882, 3.41], [7.984, 12.766, 7.281], [9.171, 9.727, 6.569], [6.566, 1.329, 3.676], [2.87, 7.939, 9.192], [8.273, 2.586, 8.632], [6.431, 1.659, 11.231], [0.794, 0.508, 2.805], [10.171, 2.035, 11.685], [6.591, 4.824, 6.005], [8.669, 2.654, 1.365], [10.072, 10.423, 9.765]], "S": [[6.059, 11.648, 4.96], [9.215, 9.953, 1.976], [0.22, 6.128, 12.309], [8.554, 4.831, 4.866], [6.217, 3.538, 3.018], [8.489, 8.159, 12.147], [1.099, 2.764, 2.592], [11.124, 6.186, 6.993], [12.893, 10.547, 2.863], [2.869, 9.034, 11.172], [7.729, 5.625, 7.86], [7.811, 6.592, 1.832], [3.882, 6.612, 6.222], [5.694, 6.798, 5.246], [12.464, 1.057, 9.691], [5.286, 6.657, 12.458], [11.436, 10.007, 6.588], [1.735, 12.423, 11.523], [5.231, 10.516, 3.483], [8.031, 4.619, 11.955], [5.292, 12.833, 11.754], [11.425, 4.363, 3.908], [8.782, 1.293, 3.158], [2.913, 1.777, 9.593], [0.779, 2.654, 12.244], [3.376, 10.464, 6.498], [4.213, 3.421, 2.719], [0.466, 7.079, 5.129], [10.134, 3.02, 7.395], [12.401, 0.862, 4.5], [2.879, 10.991, 1.166], [6.367, 11.64, 8.406], [8.736, 8.177, 5.114], [9.057, 8.768, 8.615], [3.132, 7.917, 2.886], [8.249, 0.99, 12.598], [2.126, 9.752, 7.937], [11.153, 7.415, 1.448], [2.712, 0.051, 3.949], [10.818, 2.419, 0.738], [0.652, 3.738, 6.046], [12.77, 8.203, 9.547], [11.463, 0.17, 11.264], [6.94, 1.705, 6.982], [5.328, 3.099, 12.571], [10.032, 5.092, 12.012], [1.661, 7.585, 1.507], [10.515, 5.68, 10.073], [11.578, 9.121, 10.948], [8.944, 0.473, 9.184], [5.902, 0.354, 1.774], [0.726, 4.833, 9.307], [11.533, 11.265, 8.199], [5.179, 7.897, 9.114]], "Sb": [[5.816, 9.873, 6.781], [5.332, 8.888, 11.373], [2.485, 5.946, 4.293], [3.615, 12.493, 9.952], [0.737, 9.797, 0.735], [10.974, 8.926, 3.411], [1.989, 4.658, 11.419], [3.985, 1.638, 0.993]], "Si": [[1.217, 1.239, 10.743], [12.581, 6.215, 10.322], [7.337, 6.475, 12.854], [12.921, 2.897, 4.259], [9.174, 8.059, 1.077], [9.453, 4.931, 6.794], [12.403, 5.343, 5.515]]}}, "structure_relaxed_by_dft": {"cubic_cell_side_angstrom": 13.086, "positions_angstrom": {"As": [[3.12, 10.593, 3.257], [7.667, 12.909, 7.629], [8.996, 9.62, 6.415], [6.689, 1.487, 3.654], [2.644, 8.194, 8.767], [8.276, 2.597, 8.87], [6.533, 2.063, 11.425], [0.887, 0.238, 2.698], [10.649, 2.11, 11.895], [6.52, 4.654, 5.698], [9.081, 2.597, 1.546], [9.863, 10.287, 9.664]], "S": [[6.113, 11.611, 4.768], [9.272, 10.337, 2.248], [12.892, 6.204, 12.316], [8.524, 4.622, 4.643], [6.239, 3.614, 2.856], [8.46, 8.567, 12.354], [1.279, 2.542, 2.707], [11.03, 5.842, 6.974], [0.138, 10.358, 2.902], [2.411, 8.433, 11.022], [7.663, 5.245, 7.696], [7.452, 7.156, 1.999], [3.881, 6.356, 6.121], [5.675, 6.697, 5.161], [12.601, 1.201, 9.604], [5.142, 6.935, 12.437], [11.227, 10.284, 6.438], [2.094, 12.705, 11.187], [5.45, 10.365, 3.281], [7.844, 5.097, 12.141], [5.533, 0.068, 11.573], [11.595, 4.114, 3.925], [8.918, 1.174, 3.253], [2.885, 2.4, 9.432], [0.977, 2.762, 12.367], [3.358, 10.559, 6.528], [4.236, 3.174, 2.883], [0.467, 6.898, 5.223], [9.822, 2.562, 7.187], [12.577, 0.558, 4.512], [3.063, 10.486, 0.977], [6.428, 11.292, 8.566], [8.897, 7.957, 5.036], [9.162, 8.552, 8.476], [3.324, 7.426, 2.7], [8.543, 1.281, 12.731], [2.59, 10.454, 8.409], [10.907, 7.475, 1.764], [2.95, 12.906, 3.579], [11.216, 2.104, 1.005], [0.68, 3.481, 6.21], [12.598, 8.112, 9.266], [11.758, 0.238, 11.234], [6.368, 1.777, 7.863], [5.21, 3.217, 12.729], [9.88, 5.22, 12.239], [1.761, 7.125, 1.381], [10.286, 5.587, 10.188], [11.739, 9.372, 10.64], [8.758, 0.417, 9.508], [6.133, 0.364, 1.755], [0.695, 5.0, 9.319], [10.753, 11.584, 7.951], [4.946, 8.008, 8.906]], "Sb": [[5.817, 9.91, 6.589], [4.798, 9.007, 11.191], [2.412, 5.72, 4.215], [3.942, 0.138, 9.605], [0.829, 9.422, 0.8], [10.955, 9.097, 3.637], [1.814, 4.981, 11.533], [4.07, 1.43, 1.049]], "Si": [[1.372, 1.547, 10.668], [12.331, 6.228, 10.274], [7.183, 6.988, 12.994], [13.071, 2.613, 4.371], [9.054, 8.446, 1.346], [9.353, 4.559, 6.603], [12.48, 5.107, 5.607]]}}, "notes_on_the_results": {"why_null": "Values of r2scan_gap_ev and hse06_gap_ev that aren't known to be sound are left out."}, "run_times": ["the first learned potential's quench at 0.5 K/ps in LAMMPS, 4 melts to a run, 4 runs (400 atoms): 4,534 to 6,207 s each on 4 vCPUs (AMD EPYC, Intel Xeon).", "the second learned potential's quench at 0.5 K/ps in LAMMPS, 16 melts to a run: 5,872 s on 16 vCPUs (AMD EPYC).", "the second learned potential's quench of small cells in LAMMPS, 6 cells to a run: 122 s on 8 vCPUs (AMD EPYC).", "r²SCAN-D3 relaxation of the atoms in the DFT code, 6 cells to a run: 557 s on 16 vCPUs (Intel Xeon).", "HSE06 single point, 6 cells to a run: 196 s on 16 vCPUs (Intel Xeon).", "r²SCAN-D3 single point, 6 cells to a run: 97 s on 16 vCPUs (Intel Xeon)."]}